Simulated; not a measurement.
{"formula": "Nb10Si6C", "space_group": "P-31m", "property": "orbital make-up of the electronic states", "method": {"name": "r²SCAN, with Löwdin's projections of the states", "program": "our DFT code", "known_error": "In our tests on 61 crystals, our DFT code and VASP agreed within 0.05 eV on a centre and 1 point on a share nine times in ten, but another choice of orbitals often changes a share by 10 to 60% of itself, and typically moves a centre by 0.1 eV, or by 0.3 for an early metal's d and 0.7 for a metal's p."}, "notes": ["Our DFT code projects the states on free atoms' orbitals, made orthogonal by Löwdin's method, and our own script averages over energy, so counts and shares are approximate.", "A shell's centre is the mean energy of the middle 80% of its filled states, over all its element's atoms, and its marks are the means around their 10% and 90% points. Its count includes its share of the bonds, so a formally empty shell has one too.", "Energies are from the Fermi level, and states are counted down to −17 eV. A shell may have gaps between its marks, so its centre is a mean and needn't be a level. Weight in a distant band can pull a mark far out, and the centre too.", "Densities of states are of both spins, and are converged to about 5%, except beside narrow peaks and in dips. Those at the Fermi level are averaged over about 0.1 eV, so beside a steep edge they take in its tail.", "The rest of the states lies in shells that aren't named, such as most elements' outer s, or in no orbital, as between the atoms. Most metals' empty p shells aren't projected on, so their neighbours' counts and shares take in part of that weight."], "values": {"filled_shells": {"Nb 4d": {"electrons_per_atom": 4.3, "centre_eV": -2.89, "lower_mark_eV": -6.6, "upper_mark_eV": -0.8}, "Si 3p": {"electrons_per_atom": 2.8, "centre_eV": -3.77, "lower_mark_eV": -6.1, "upper_mark_eV": -1.9}, "C 2p": {"electrons_per_atom": 3.2, "centre_eV": -4.36, "lower_mark_eV": -5.9, "upper_mark_eV": -2.6}}, "states_at_the_fermi_level_per_eV_per_atom": 0.51, "mean_states_per_eV_per_atom_in_ranges_from_the_fermi_level": {"−1.5 to 0 eV": 0.4, "−0.3 to 0 eV": 0.39, "0 to 0.3 eV": 0.53, "0 to 1.5 eV": 0.65}, "shares_at_the_fermi_level_percent": {"Nb 4d": 85, "Si 3p": 7, "C 2p": 1, "the rest": 7}, "states_at_the_fermi_level_per_eV_per_atom_of_its_element": {"Nb 4d": 0.74, "Si 3p": 0.1, "C 2p": 0.067}}, "structure": {"cell": {"a": 7.566, "c": 5.248}, "sites": [["Nb", "2c", "1/3", "2/3", 0], ["Nb", "2d", "1/3", "2/3", 0.5], ["Nb", "6k", 0.2415, 0, 0.2441], ["Si", "6k", 0.3998, 0, 0.7412], ["C", "1a", 0, 0, 0]], "relaxed_in": "r²SCAN", "starting_structure": "a guess, made by putting other elements into another crystal's structure, and relaxing or resizing it with learned potentials"}, "ground_state": {"method": "r²SCAN", "program": "our DFT code", "energy_above_hull_meV_per_atom": 0, "magnetic_order": "none"}, "notes_on_the_results": {"notes": ["Within 1.5 eV of the Fermi level the density of states, per eV and atom and averaged over about 0.1 eV, is highest (0.85) at +0.85 eV. Within 1.5 eV of the Fermi level it is lowest (0.24) at −0.35 eV."]}, "run_times": {"this_property": ["Our DFT code, r²SCAN single point with density of states (17 atoms, 252 k-points, 1,300-point k-mesh for the density of states): 29 s on 16 vCPUs (AMD EPYC)."]}}